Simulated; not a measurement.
{"material": "I4₁/amd NbBO₄(110) on Fm-3m GeTe(100)", "family": "junctions of semiconductors and insulators", "design": {"substrate": "GeTe Fm-3m", "film": "NbBO4", "fit": 1}, "method": "One abrupt interface between two stoichiometric slabs in vacuum, at 0 K, with the film strained to the substrate. Indices are on the axes of each space group's standard setting. Each crystal was relaxed beforehand in r²SCAN+rVV10 in VASP. The learned potential PET-MAD ranked its faces and endings, and with D3 chose the arrangement, and but for magnetic metals and some other magnets set the film's thinning and inner displacements and each slab's far face, which DFT holds as they are. r²SCAN+rVV10 in our DFT code (PAW, 480 eV, dipole correction) relaxed up to 6 Å on each side of the interface, and the same atoms of each slab alone, for up to three pairs of endings. The values are those of the pair with the highest work of separation less the cost of its two cuts, which is the potential's less what the bare slabs gain in DFT. Band edges are those of the unstrained bulk crystals in HSE06, plus any spin–orbit shift from r²SCAN in VASP, lined up by the atoms' potentials in each slab's middle, and followed to the interface along any field there.", "check_against_measurements": {"summary": "The valence offsets were compared with published measurements on 103 pairs, whatever face was measured, and the conduction offsets on 40, many of them derived from measured gaps. They were 0.91 and 0.93 eV off (root mean square). Half of the valence offsets were within 0.38 eV, but 19 missed by over 1 eV, and the worst by 3.9 eV. Sorted afterwards, those with a face that is said to be made neutral by a partly filled plane, or with a warning of a field, did no better than predicting no change, and those with a gap of over 6 eV were about 1.2 eV off. The work and the dipole are unchecked. About a fifth of the library was added after this comparison: most of its magnets, ordered alloys and semimetals, every crystal of over 24 atoms, and those with Pr, Nd or a noble gas.", "properties": {"valence offset": {"bar": "missed, with a mean error in a change of 0.92 eV, against a bar of 0.35 and 1.76 for predicting no change", "least_change_taken_as_resolved": "0.95 eV"}, "conduction offset": {"bar": "missed, with a mean error in a change of 0.70 eV, against a bar of 0.35 and 1.42 for predicting no change", "least_change_taken_as_resolved": "0.95 eV"}}}, "known_limit": "Our DFT code often warns that a k-mesh, which is shifted off Γ, lacks the crystal's symmetry. For 107 bulk crystals with that warning, the HSE06 gaps were within 0.1 eV of VASP's. Its effect on the slabs is untested.", "warnings": ["Spin–orbit coupling may close or invert GeTe's gap, which these edges don't allow for, so they may be out by a few tenths of an eV.", "Nothing tests how far the two crystals would react in time, or whether this interface could be grown. Other faces, endings or oxygen contents can give very different values."], "caution": "Some of these results are doubtful; see the notes after them.", "substrate": {"formula": "GeTe", "space_group": "Fm-3m", "lattice_lengths_A": [5.945, 5.945, 5.945], "face": "(100)", "cells_in_the_ending": 1, "outer_planes_before_relaxing": "GeTe, GeTe at 3.0 Å", "on_the_relaxed_bare_face": "each element's outermost atom lies at a depth of 0.0 Å for Te and 0.2 Å for Ge", "hse06_gap_eV": 0.28, "r2scan_rvv10_gap_without_spin_orbit_coupling_eV": 0.12, "spin_orbit_coupling_included": true, "bare_ionisation_energy_eV": 4.33, "bare_electron_affinity_eV": 4.05}, "film": {"formula": "NbBO4", "space_group": "I4_1/amd", "lattice_lengths_A": [6.216, 6.216, 5.482], "face": "(110)", "cells_in_the_ending": 1, "outer_planes_before_relaxing": "O₂, NbB at 0.8 Å, O₂ at 1.6 Å, O₂ at 2.2 Å", "on_the_relaxed_bare_face": "each element's outermost atom lies at a depth of 0.0 Å for O, 1.4 Å for B and 1.4 Å for Nb", "note": "The lattice lengths are the unstrained crystal's, and the bare levels the strained film's.", "hse06_gap_eV": 4.3, "r2scan_rvv10_gap_without_spin_orbit_coupling_eV": 3.18, "spin_orbit_coupling_included": true, "bare_ionisation_energy_eV": 9.56, "bare_electron_affinity_eV": 5.26}, "fit": "3 cells of NbBO₄(110) on 4 of GeTe(100), with [1-10] along [011], in 70.7 Å² and 208 atoms; the film is strained by +2.2% and −4.4% in the plane and +1.3% along its normal", "values": {"valence_offset_eV": -4.16, "conduction_offset_eV": -0.14, "work_of_separation_J_per_m2": 0.19, "shortest_distance_across_A": 1.93, "interface_dipole_eV": 1.07, "alignment": "between types I and II, as the two conduction edges are nearly level"}, "standard_errors": {"valence_offset_eV": 0.2, "conduction_offset_eV": 0.2, "interface_dipole_eV": 0.2}, "definitions": {"valence_offset_eV": "The film's valence edge less the substrate's.", "conduction_offset_eV": "The film's conduction edge less the substrate's.", "work_of_separation_J_per_m2": "The energy to part the interface into two relaxed slabs, with the film still strained.", "shortest_distance_across_A": "The shortest distance between an atom of the substrate and one of the film.", "interface_dipole_eV": "How far joining raises the film's levels against the substrate's, from where a common vacuum level puts them.", "standard_errors": "Rough allowances for tied endings, a field in a slab, charge in r²SCAN's bands or a semimetal's gap on the k-mesh. They aren't statistical, and leave out the method's own error."}, "search": ["the learned potential PET-MAD, with D3's dispersion, relaxed 32 placings, and has a work of separation of 0.23 J/m² for this one", "GeTe ends, before relaxing and in one cell of its face, in GeTe, GeTe at 3.0 Å", "NbBO₄ ends, before relaxing and in one cell of its face, in O₂, NbB at 0.8 Å, O₂ at 1.6 Å, O₂ at 2.2 Å"], "other_endings": [], "bonding": "shortest distance across 1.93 Å (O–Ge, the film's atom first); contacts within 1.17 times their covalent radii and 0.7 Å of both atoms' shortest: O–Ge 4.2 per nm² at 1.93–2.01 Å, Nb–Te 1.4 per nm² at 3.00 Å", "structure": {"cell_A": [[-8.407, 0.0, 0.0], [-4.204, -8.407, 0.0], [0.0, 0.0, 56.0]], "symbols": "Ge Te Ge Te Ge Te Ge Te Ge Te Ge Te Ge Te Ge Te Ge Te Ge Te Ge Te Ge Te Ge Te Ge Te Ge Te Ge Te Ge Te Ge Te Ge Te Ge Te Ge Te Ge Te Ge Te Ge Te Ge Te Ge Te Ge Te Ge Te Ge Te Ge Te Ge Te Ge Te O O Nb B O O O O Nb B O O O O Nb B O O O O Nb B O O O O Nb B O O O O Nb B O O O O Nb B O O O O Nb B O O O O Nb B O O O O Nb B O O O O Nb B O O O O Nb B O O O O Nb B O O O O Nb B O O O O Nb B O O O O Nb B O O O O Nb B O O O O Nb B O O O O Nb B O O O O Nb B O O O O Nb B O O O O Nb B O O O O Nb B O O O O Nb B O O", "substrate_atoms": 64, "positions_from_the_learned_potential_A": [[-6.3, -1.94, 7.78], [-8.41, -4.32, 7.61], [-8.41, -4.11, 10.44], [-6.3, -2.2, 10.56], [-6.31, -2.1, 13.58], [-8.41, -4.2, 13.58], [-8.41, -4.2, 16.55], [-6.31, -2.1, 16.55], [-6.31, -2.1, 19.53], [-8.41, -4.2, 19.53], [-8.41, -4.2, 22.5], [-6.31, -2.1, 22.5], [-6.52, -2.1, 25.56], [-8.34, -4.25, 25.43], [-8.96, -3.85, 28.98], [-6.53, -2.17, 28.32], [-2.1, -1.94, 7.78], [-4.2, -4.32, 7.61], [-4.21, -4.11, 10.44], [-2.1, -2.2, 10.56], [-2.1, -2.1, 13.58], [-4.2, -4.2, 13.58], [-4.2, -4.2, 16.55], [-2.1, -2.1, 16.55], [-2.1, -2.1, 19.53], [-4.2, -4.2, 19.53], [-4.2, -4.2, 22.5], [-2.1, -2.1, 22.5], [-2.27, -2.06, 25.36], [-4.17, -4.21, 25.47], [-4.54, -4.1, 28.25], [-2.31, -1.93, 29.63], [-6.3, -6.14, 7.78], [-4.2, -0.12, 7.61], [-8.41, -8.32, 10.44], [-6.3, -6.41, 10.56], [-6.31, -6.31, 13.58], [-8.41, -8.41, 13.58], [-8.41, -8.41, 16.55], [-6.31, -6.31, 16.55], [-6.31, -6.31, 19.53], [-8.41, -8.41, 19.53], [-8.41, -8.41, 22.5], [-6.31, -6.31, 22.5], [-6.46, -6.37, 25.52], [-4.17, -0.01, 25.46], [-4.64, -0.34, 29.1], [-6.42, -6.16, 28.32], [-10.51, -6.14, 7.78], [-8.41, -0.12, 7.61], [-4.21, -8.32, 10.44], [-10.51, -6.41, 10.56], [-10.51, -6.31, 13.58], [-4.2, -8.41, 13.58], [-4.2, -8.41, 16.55], [-10.51, -6.31, 16.55], [-10.51, -6.31, 19.53], [-4.2, -8.41, 19.53], [-4.2, -8.41, 22.5], [-10.51, -6.31, 22.5], [-10.66, -6.33, 25.66], [-12.56, -8.4, 25.44], [-4.42, -7.51, 29.42], [-10.58, -6.26, 28.55], [-5.6, -3.06, 48.39], [-2.47, -2.62, 48.38], [-10.33, -4.24, 47.44], [-6.13, -4.24, 47.64], [-6.98, -3.34, 46.74], [-9.46, -2.34, 46.76], [-7.43, -1.01, 46.03], [-9.02, -4.68, 46.04], [-8.23, -2.84, 45.27], [-8.23, -5.64, 45.24], [-0.59, -1.01, 44.47], [-7.48, -4.68, 44.46], [-9.58, -3.27, 43.83], [-6.89, -2.42, 43.83], [-6.13, -4.24, 43.04], [-10.33, -4.24, 43.04], [-2.7, -3.28, 42.24], [-5.36, -2.4, 42.25], [-7.46, -3.81, 41.61], [-9.0, -1.88, 41.61], [-8.23, -5.65, 40.81], [-8.23, -2.84, 40.81], [-8.99, -3.81, 40.02], [-7.47, -1.88, 40.01], [-5.37, -3.28, 39.39], [-2.69, -2.41, 39.38], [-10.33, -4.24, 38.59], [-6.13, -4.24, 38.59], [-6.9, -3.28, 37.79], [-9.56, -2.4, 37.8], [-7.46, -1.0, 37.15], [-9.0, -4.68, 37.16], [-8.23, -2.84, 36.36], [-8.23, -5.65, 36.36], [-0.58, -1.02, 35.55], [-7.47, -4.67, 35.56], [-9.58, -3.28, 34.91], [-6.88, -2.41, 34.91], [-6.1, -4.22, 34.15], [-10.34, -4.24, 34.14], [-2.71, -3.26, 33.34], [-5.35, -2.4, 33.29], [-7.43, -3.82, 32.7], [-9.07, -1.95, 32.62], [-8.24, -0.14, 31.92], [-8.13, -2.84, 31.84], [-8.68, -4.03, 30.91], [-7.47, -1.82, 31.13], [-9.81, -5.86, 48.39], [-6.68, -5.42, 48.38], [-6.13, -7.04, 47.44], [-10.34, -7.04, 47.64], [-11.19, -6.14, 46.74], [-5.26, -5.15, 46.76], [-3.23, -3.81, 46.03], [-4.82, -7.48, 46.04], [-4.03, -5.65, 45.27], [-8.23, -0.04, 45.24], [-4.79, -3.81, 44.47], [-11.68, -7.48, 44.46], [-5.37, -6.07, 43.83], [-2.69, -5.22, 43.83], [-10.33, -7.05, 43.04], [-6.13, -7.05, 43.04], [-6.9, -6.08, 42.24], [-9.56, -5.21, 42.25], [-11.66, -6.61, 41.61], [-4.8, -4.68, 41.61], [-8.23, -0.04, 40.81], [-4.03, -5.65, 40.81], [-4.79, -6.61, 40.02], [-3.27, -4.68, 40.01], [-9.57, -6.08, 39.39], [-6.89, -5.21, 39.38], [-6.13, -7.05, 38.59], [-10.33, -7.05, 38.59], [-11.1, -6.08, 37.79], [-5.36, -5.21, 37.8], [-3.25, -3.81, 37.15], [-4.8, -7.48, 37.16], [-4.03, -5.65, 36.36], [-8.23, -0.04, 36.36], [-4.78, -3.81, 35.56], [-11.68, -7.48, 35.56], [-5.34, -6.09, 34.91], [-2.71, -5.22, 34.89], [-10.37, -7.05, 34.14], [-6.1, -7.07, 34.15], [-6.87, -6.07, 33.36], [-9.6, -5.21, 33.31], [-11.61, -6.65, 32.56], [-4.82, -4.68, 32.67], [-3.95, -2.88, 31.9], [-4.03, -5.62, 31.82], [-4.85, -6.59, 31.07], [-3.35, -4.58, 31.06], [-1.4, -0.25, 48.39], [-10.88, -8.23, 48.38], [-6.13, -1.44, 47.44], [-1.93, -1.44, 47.64], [-2.78, -0.54, 46.74], [-9.46, -7.95, 46.76], [-7.43, -6.61, 46.03], [-4.82, -1.87, 46.04], [-4.03, -0.04, 45.27], [-4.03, -2.84, 45.24], [-8.99, -6.61, 44.47], [-3.27, -1.87, 44.46], [-5.37, -0.47, 43.83], [-6.89, -8.02, 43.83], [-1.93, -1.44, 43.04], [-6.13, -1.44, 43.04], [-6.9, -0.48, 42.24], [-5.36, -8.01, 42.25], [-3.25, -1.0, 41.61], [-9.0, -7.48, 41.61], [-4.03, -2.84, 40.81], [-4.03, -0.04, 40.81], [-4.79, -1.01, 40.02], [-7.47, -7.48, 40.01], [-1.17, -0.48, 39.39], [-11.1, -8.01, 39.38], [-6.13, -1.44, 38.59], [-1.93, -1.44, 38.59], [-2.7, -0.48, 37.79], [-9.56, -8.01, 37.8], [-7.46, -6.61, 37.15], [-4.8, -1.88, 37.16], [-4.03, -0.04, 36.36], [-4.03, -2.84, 36.36], [-8.99, -6.61, 35.55], [-3.27, -1.87, 35.55], [-5.36, -0.47, 34.91], [-6.88, -8.02, 34.91], [-1.94, -1.44, 34.13], [-6.11, -1.45, 34.11], [-6.9, -0.47, 33.34], [-5.36, -8.04, 33.32], [-3.24, -0.97, 32.62], [-9.03, -7.48, 32.74], [-8.19, -5.7, 32.03], [-8.26, -8.39, 31.86], [-4.81, -0.9, 31.0], [-7.63, -7.28, 31.07]], "relaxed_positions_A": [[-6.3, -1.94, 7.78], [-8.41, -4.32, 7.61], [-8.41, -4.11, 10.44], [-6.3, -2.2, 10.56], [-6.31, -2.1, 13.58], [-8.41, -4.2, 13.58], [-8.41, -4.2, 16.55], [-6.31, -2.1, 16.55], [-6.31, -2.1, 19.53], [-8.41, -4.2, 19.53], [-8.41, -4.2, 22.5], [-6.31, -2.1, 22.5], [-6.39, -2.11, 25.5], [-8.39, -4.25, 25.42], [-8.92, -3.88, 28.93], [-6.49, -2.21, 28.3], [-2.1, -1.94, 7.78], [-4.2, -4.32, 7.61], [-4.21, -4.11, 10.44], [-2.1, -2.2, 10.56], [-2.1, -2.1, 13.58], [-4.2, -4.2, 13.58], [-4.2, -4.2, 16.55], [-2.1, -2.1, 16.55], [-2.1, -2.1, 19.53], [-4.2, -4.2, 19.53], [-4.2, -4.2, 22.5], [-2.1, -2.1, 22.5], [-2.1, -2.09, 25.31], [-4.18, -4.22, 25.42], [-4.51, -4.12, 28.18], [-2.26, -1.93, 29.52], [-6.3, -6.14, 7.78], [-4.2, -0.12, 7.61], [-8.41, -8.32, 10.44], [-6.3, -6.41, 10.56], [-6.31, -6.31, 13.58], [-8.41, -8.41, 13.58], [-8.41, -8.41, 16.55], [-6.31, -6.31, 16.55], [-6.31, -6.31, 19.53], [-8.41, -8.41, 19.53], [-8.41, -8.41, 22.5], [-6.31, -6.31, 22.5], [-6.36, -6.35, 25.44], [-4.17, -0.04, 25.46], [-4.61, -0.35, 29.04], [-6.44, -6.09, 28.31], [-10.51, -6.14, 7.78], [-8.41, -0.12, 7.61], [-4.21, -8.32, 10.44], [-10.51, -6.41, 10.56], [-10.51, -6.31, 13.58], [-4.2, -8.41, 13.58], [-4.2, -8.41, 16.55], [-10.51, -6.31, 16.55], [-10.51, -6.31, 19.53], [-4.2, -8.41, 19.53], [-4.2, -8.41, 22.5], [-10.51, -6.31, 22.5], [-10.49, -6.37, 25.51], [-12.58, -8.43, 25.45], [-4.43, -7.5, 29.32], [-10.51, -6.34, 28.63], [-5.61, -3.04, 48.35], [-2.48, -2.61, 48.34], [-10.34, -4.23, 47.39], [-6.14, -4.23, 47.59], [-6.99, -3.32, 46.69], [-9.47, -2.33, 46.71], [-7.44, -0.99, 45.99], [-9.03, -4.66, 46.0], [-8.24, -2.83, 45.22], [-8.24, -5.63, 45.2], [-0.59, -0.99, 44.43], [-7.48, -4.66, 44.42], [-9.58, -3.25, 43.79], [-6.9, -2.4, 43.78], [-6.13, -4.23, 42.99], [-10.34, -4.23, 42.99], [-2.7, -3.26, 42.2], [-5.36, -2.39, 42.2], [-7.46, -3.79, 41.56], [-9.01, -1.86, 41.56], [-8.24, -5.63, 40.77], [-8.24, -2.83, 40.77], [-9.0, -3.79, 39.97], [-7.48, -1.86, 39.97], [-5.38, -3.26, 39.34], [-2.69, -2.39, 39.34], [-10.34, -4.23, 38.54], [-6.14, -4.23, 38.54], [-6.91, -3.26, 37.75], [-9.56, -2.39, 37.75], [-7.46, -0.99, 37.11], [-9.01, -4.67, 37.11], [-8.24, -2.83, 36.32], [-8.24, -5.63, 36.32], [-0.59, -1.0, 35.52], [-7.47, -4.65, 35.52], [-9.58, -3.26, 34.87], [-6.88, -2.4, 34.88], [-6.11, -4.2, 34.09], [-10.34, -4.23, 34.09], [-2.72, -3.25, 33.3], [-5.35, -2.4, 33.27], [-7.44, -3.8, 32.65], [-9.08, -1.92, 32.6], [-8.23, -0.12, 31.88], [-8.15, -2.83, 31.79], [-8.7, -4.0, 30.9], [-7.51, -1.77, 31.08], [-9.81, -5.84, 48.35], [-6.68, -5.41, 48.34], [-6.14, -7.03, 47.39], [-10.34, -7.03, 47.59], [-11.19, -6.13, 46.69], [-5.26, -5.13, 46.71], [-3.24, -3.79, 45.99], [-4.82, -7.46, 46.0], [-4.03, -5.63, 45.22], [-8.24, -0.02, 45.2], [-4.8, -3.79, 44.43], [-11.69, -7.46, 44.42], [-5.38, -6.06, 43.79], [-2.69, -5.2, 43.78], [-10.34, -7.03, 42.99], [-6.14, -7.03, 42.99], [-6.91, -6.07, 42.2], [-9.56, -5.19, 42.2], [-11.67, -6.59, 41.56], [-4.8, -4.67, 41.56], [-8.24, -0.03, 40.77], [-4.03, -5.63, 40.77], [-4.79, -6.59, 39.97], [-3.27, -4.66, 39.97], [-9.58, -6.06, 39.34], [-6.9, -5.19, 39.34], [-6.13, -7.03, 38.54], [-10.34, -7.03, 38.54], [-11.11, -6.07, 37.75], [-5.36, -5.19, 37.75], [-3.26, -3.79, 37.11], [-4.8, -7.47, 37.11], [-4.03, -5.63, 36.32], [-8.24, -0.02, 36.32], [-4.78, -3.8, 35.53], [-11.68, -7.46, 35.53], [-5.35, -6.07, 34.88], [-2.7, -5.2, 34.87], [-10.37, -7.03, 34.1], [-6.11, -7.05, 34.11], [-6.88, -6.06, 33.33], [-9.59, -5.2, 33.27], [-11.63, -6.61, 32.58], [-4.85, -4.67, 32.61], [-3.95, -2.87, 31.82], [-4.02, -5.62, 31.79], [-4.76, -6.66, 31.02], [-3.36, -4.58, 31.02], [-1.41, -0.24, 48.35], [-10.89, -8.21, 48.34], [-6.14, -1.42, 47.39], [-1.93, -1.42, 47.59], [-2.78, -0.52, 46.69], [-9.47, -7.93, 46.71], [-7.44, -6.59, 45.99], [-4.82, -1.86, 46.0], [-4.03, -0.02, 45.22], [-4.03, -2.83, 45.2], [-9.0, -6.6, 44.43], [-3.28, -1.86, 44.42], [-5.38, -0.45, 43.79], [-6.9, -8.0, 43.78], [-1.93, -1.43, 42.99], [-6.14, -1.43, 42.99], [-6.91, -0.46, 42.2], [-5.36, -7.99, 42.2], [-3.26, -0.99, 41.56], [-9.01, -7.47, 41.56], [-4.03, -2.83, 40.77], [-4.03, -0.02, 40.77], [-4.79, -0.99, 39.97], [-7.48, -7.47, 39.97], [-1.17, -0.46, 39.34], [-11.1, -8.0, 39.34], [-6.13, -1.43, 38.54], [-1.93, -1.43, 38.54], [-2.7, -0.46, 37.75], [-9.56, -7.99, 37.75], [-7.46, -6.59, 37.11], [-4.8, -1.86, 37.11], [-4.03, -0.03, 36.32], [-4.03, -2.83, 36.32], [-8.99, -6.6, 35.52], [-3.28, -1.85, 35.52], [-5.36, -0.46, 34.88], [-6.89, -8.0, 34.88], [-1.95, -1.42, 34.07], [-6.11, -1.44, 34.07], [-6.9, -0.45, 33.3], [-5.37, -8.03, 33.28], [-3.25, -0.97, 32.59], [-9.04, -7.46, 32.68], [-8.2, -5.68, 31.97], [-8.26, -8.4, 31.81], [-4.8, -0.9, 30.96], [-7.61, -7.27, 31.06]], "largest_force_eV_per_A": 0.132}, "notes_on_the_results": {"warnings": ["In r²SCAN's narrower gaps the two crystals' bands overlap, so charge that passes between them may make the offsets too small.", "The joined cell has rearranged, moving an atom of Ge in GeTe by 1.3 Å, and another search could end elsewhere.", "Alone, the slab of NbBO₄ has rearranged, moving an atom of O by 1.5 Å. Its bare levels are that slab's, and the work is measured against it."]}, "run_times": ["structure search with the learned potential PET-MAD and D3 (208 atoms): 676 s on 16 vCPUs (AMD EPYC).", "r²SCAN+rVV10 potentials and edges of a bulk crystal in our DFT code, 2 runs (2 to 12 atoms): 3 to 6 s each on 16 vCPUs (AMD EPYC).", "HSE06 band edges of a bulk crystal in our DFT code, 2 runs (2 to 12 atoms): 5 to 11 s each on 16 vCPUs (AMD EPYC).", "r²SCAN+rVV10 relaxation of a slab in our DFT code, 3 runs (64 to 208 atoms): 131 to 1,762 s each on 16 vCPUs (Intel Xeon).", "r²SCAN+rVV10 single point of a slab in our DFT code (208 atoms): 390 s on 60 vCPUs (Intel Xeon).", "r²SCAN+rVV10 single point of a slab in our DFT code, 2 runs (64 to 144 atoms): 168 to 180 s each on 16 vCPUs (Intel Xeon)."]}